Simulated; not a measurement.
{"film": "amorphous In₂O₃", "defect": "one F in place of an O", "series": "F atoms in place of O in amorphous In₂O₃, from site to site", "method": "Plane-wave PAW DFT in our DFT code, at the one k-point (¼, ¼, ¼) and at the film's own fixed lattice. r²SCAN found the structures, with the middle of a smooth cutoff at 330 eV in the searches and then at 540 eV. HSE06, DD-PBE0 and HISS are single points at those structures, at 510 eV. DD-PBE0 has 1/ε∞ = 0.243 of exact exchange, by the film's calculated ε∞, and HISS is a double range-separated hybrid. An even number of electrons was relaxed without spin, and then tested for a lower magnetic state in r²SCAN, but not in the hybrids. \"HSE06, relaxed\" is no single point, but has each structure converged again in HSE06. At each charge DFT relaxed starting structures about the site. Where a first round of those gave a form of the wanted sort, with an even number of electrons, a learned potential proposed more. The lowest form of that sort was taken, which needn't be the lowest in the cell. Where hops were searched, it then settled, step by step, into any lower minimum that it reaches with its charge kept, either over less than 0.2 eV or, if that minimum is no hop away, by a way no higher than its lowest hop. The film wasn't annealed about it. At +1 it's the ion F⁻ at the chosen O's site, or within 2.5 Å of it. At −1, r²SCAN searched for a form that traps two further electrons on metals, of which one lies within 4.2 Å of that site or of the ion. Where there is none, or the level (+1/−1) lies over the conduction edge, it's a shallow donor as far as this search shows, and any such trap is at most metastable. Its starts had the ion at or beside its site, so that form and level are for an ion that has had no time to diffuse away. Parting into a neutral vacancy and a distant ion is often lower, and is estimated apart, where both were calculated. That adds the vacancy's formation energy to that of the added ion that is its cell's lowest in r²SCAN, with no interaction or barrier. Charge 0 wasn't searched, since all three traps of one electron that we tested gave it to the band in a larger cell. A hop moves the defect by over 1.5 Å, or changes which anions are bonded to each other. It keeps its charge all the way, and in r²SCAN has a barrier back of at least 0.15 eV. Ways on which the charge leaves for a band weren't aimed at, and don't count. A move of under 2.5 Å counts only if the ion both loses a metal and gains one. Changing places with an O was hardly searched. A hop may only cross the void that it's in, and leaving that can take several times as much, so the lowest doesn't show how mobile it is. Its hops were aimed at places between the film's atoms. Most leave its own site vacant, though an O may move in. Those by way of a second vacancy, which may be far lower, weren't searched. A hop's barrier is r²SCAN's highest saddle over the start, with no zero-point energy or correction for images. Where it has several, those within 0.1 eV of that one were tested too, and some lower ones, as where its prefactor is large. Its rate adds the waiting time over any of them that lengthens the wait by a quarter or more in some method. An untested one may still be the slowest. A rate is along that one way, and counts no time in any minimum but the start. A hop's end may fall further. A single hop may be undone, so these aren't the activation energies of diffusion. Climbing-image nudged elastic bands (NEBs) ran towards the likeliest neighbouring minima. A saddle was sought at each hump, and any that converged was relaxed down both sides, until saddles, or NEBs with no hump, joined the two ends, or a few rounds had run. The lowest hops found are given, with each sort of end in turn. Rates are from harmonic transition-state theory with quantum modes and no thermal expansion, times Skodje and Truhlar's tunnelling factor for a parabolic barrier. A prefactor is one saddle's rate divided by exp(−barrier/kT), so it includes the zero-point energy, which the barrier leaves out. Every method's rate has r²SCAN's prefactor, in which any other mode within 15 cm⁻¹ of zero counts as 15. The modes are the whole cell's, at the lower cutoff. Structures and charges are r²SCAN's. A way that was still unjoined after a few rounds of NEBs was dropped, unless those put it under every joined hop, in which case more were run. In, Ga and Zn count as bonded to O, F or N within 2.65, 2.35 and 2.5 Å, and to Cl within 0.35 more. Two anions are bonded within 2.1 Å, or 2.3 with Cl. A metal's count of O leaves out an added O₂. Its bond to O is broken or made if it passes that length by 0.15 Å on both sides.", "film's_making": "The film is modelled by 7 cubic, periodic and stoichiometric cells of 180 atoms, with no surface and no hydrogen of their own. A learned potential cooled each from a melt, at 30 K/ps from 1,900 to 700 K, at no pressure. Most compositions were cooled more slowly, but those like this one then tend to crystallise. 5 more of this film's cells were dropped for beginning to crystallise. r²SCAN relaxed the cells to zero pressure, though a cube keeps a shear stress of about 1 GPa, and aged them: it put a vacancy (neutral, and +2) or a proton at each O, or a hydride beside each metal atom, relaxed, undid that and relaxed again, and kept any form that was over 0.04 eV lower with no O–O or metal–metal bond. A wider search can still find lower ones. A sputtered or ALD film isn't made so, and its structure may differ.", "known_errors": "At 14 sites of seven such defects in two compositions, r²SCAN's search was repeated with about twice the starts and paths. Two, of F and Cl in an O's place, found lower starts and hadn't ended. Of the others' 14 lowest barriers, eight stayed within 0.05 eV, and six fell, by 3 to 23%, so a lower hop is often missed. Converged again in cells four times as large, in r²SCAN at the lower cutoff, 13 barriers moved by 0.06 eV (root mean square; 4% of their mean), and one of them by about 20%. Another, which moves 26 atoms, didn't converge there. At the same structures, 94 r²SCAN barriers, none of them O₂'s, differed in VASP by 0.05 eV (root mean square; 4% of their mean), and the oxide ion's by 9%. Against the RPA at the same structures, 131 barriers of F, Cl, N₂ and the oxide ion differed by 8% in r²SCAN, 4% in HSE06, 5% in DD-PBE0 and 14% in HISS (root mean squares, over their mean of 1.3 eV). These defects' prefactors weren't tested, and nor was the harmonic approximation.", "lab_check": "We know of no measured barrier or rate that is surely this defect's, so these values are unchecked.", "cell": {"atoms": "In72 O108", "side_Å": 13.46, "film's_density_g/cm³": 6.77}, "site": "cell 3, site 153 (In4), an O that was chosen at random, apart from its cell's others", "charges": [{"charge": "+1", "start": {"it_is": "a fluoride ion", "its_anions": [{"atom": "F", "its_metals_(and_how_many_O_each_has)": "In at 2.15 Å (5 O), In at 2.32 Å (5 O), In at 2.35 Å (5 O)", "Bader_charge_e": -0.79}]}, "search": "36 relaxations at neighbouring places, 25 NEBs and 24 saddles, some of which may be the same", "hops": [{"hop": "F moves to another place", "its_move_Å": 2.45, "its_metals": {"kept": "In", "lost": "In2", "gained": "In2"}, "from_its_site_at_the_start_and_the_end_Å": [0.1, 2.5], "an_O_ends_within_1_Å_of_where_it_was": false, "saddles_on_the_way": 3, "film's_change": {"furthest_move": "F by 2.45 Å", "move_over_0.5_Å": "1 F, 7 O and 2 In", "bonds_broken": "10 In–O", "bonds_made": "10 In–O"}, "saddle": {"its_unstable_mode_moves_most": "In", "its_anions": [{"atom": "F", "its_metals_(and_how_many_O_each_has)": "In at 2.19 Å (5 O), In at 2.40 Å (5 O), In at 2.51 Å (5 O), In at 2.56 Å (5 O)", "Bader_charge_e": -0.8}], "moving_O's_metals": "In at 2.08 Å (5 O), In at 2.18 Å (6 O), In at 2.32 Å (6 O)", "atoms_within_3.5_Å_of_the_moving_O_xyz": "O 0.00 0.00 0.00; In 1.99 -0.60 0.06; In -1.96 0.02 -0.94; In 0.82 1.79 -1.22; O -1.35 1.92 -1.46; O 1.49 0.04 -2.32; In 0.51 1.76 2.23; O 1.95 0.00 2.18; O -2.77 -0.31 1.06; O 0.36 3.08 0.47; O 2.85 1.32 -0.18; O -1.18 1.04 2.97; In -1.69 -0.98 2.83; In -1.37 -3.17 -0.19", "imaginary_wavenumber_cm⁻¹": 77}, "end": {"it_is": "a fluoride ion", "its_anions": [{"atom": "F", "its_metals_(and_how_many_O_each_has)": "In at 2.14 Å (5 O), In at 2.33 Å (5 O), In at 2.39 Å (5 O)", "Bader_charge_e": -0.81}]}, "end_over_the_start_eV": {"r²SCAN": 0.49, "HSE06": 0.48, "DD-PBE0": 0.48, "HISS": 0.54, "HSE06, relaxed": 0.44}, "barrier_eV": {"r²SCAN": 1.04, "HSE06": 1.03, "DD-PBE0": 1.04, "HISS": 1.08, "HSE06, relaxed": 1.01}, "barrier's_range_across_methods": {"eV": 0.07, "percent_of_their_mean": 7}, "zero-point_change_eV": 0.0, "other_saddles_that_slow_it": [{"over_r²SCAN's_highest_eV": {"r²SCAN": -0.13, "HSE06": -0.19, "DD-PBE0": -0.18, "HISS": -0.23}, "imaginary_wavenumber_cm⁻¹": 51, "zero-point_change_eV": 0.03, "prefactor_THz": {"100 °C": 5.1, "250 °C": 6.0, "400 °C": 6.4}}, {"over_r²SCAN's_highest_eV": {"r²SCAN": -0.15, "HSE06": -0.16, "DD-PBE0": -0.15, "HISS": -0.1}, "imaginary_wavenumber_cm⁻¹": 96, "zero-point_change_eV": 0.02, "prefactor_THz": {"100 °C": 3.5, "250 °C": 3.9, "400 °C": 4.1}}], "rates": {"100 °C": {"prefactor_THz": 160.0, "log10_of_the_rate_per_second": {"r²SCAN": -0.2, "HSE06": 0.1, "DD-PBE0": 0.0, "HISS": -0.9, "HSE06, relaxed": 0.4}, "range_in_decades": 1.3}, "250 °C": {"prefactor_THz": 180.0, "log10_of_the_rate_per_second": {"r²SCAN": 3.5, "HSE06": 3.8, "DD-PBE0": 3.8, "HISS": 3.0, "HSE06, relaxed": 4.1}, "range_in_decades": 1.0}, "400 °C": {"prefactor_THz": 180.0, "log10_of_the_rate_per_second": {"r²SCAN": 5.5, "HSE06": 5.8, "DD-PBE0": 5.8, "HISS": 5.2, "HSE06, relaxed": 6.0}, "range_in_decades": 0.8}}, "notes": ["Its rates count the other saddles given too, while the barrier and the prefactor beside them are those of r²SCAN's highest alone. A height over it is from single points at both saddles, as the search left them, with spin tested only at a narrow gap. Relaxed HSE06 takes HSE06's."]}], "barriers_of_the_other_hops_that_were_found,_in_r²SCAN_at_the_lower_cutoff_eV": [1.5, 1.9, 2.0, 2.06, 2.45], "notes": ["While its hops were searched, it settled 0.22 eV under the first search's lowest form, in r²SCAN, and they start from there."]}], "note_on_the_runs": "A run of rough relaxations has up to four, with the time of all and the steps of the longest.", "run_times": ["rough r²SCAN relaxations of a search, in our DFT code, 10 runs (180 atoms): 495 to 1,735 s each on 4 vCPUs (AMD EPYC, AMD EPYC 9755, Intel Xeon).", "rough r²SCAN bands, with their saddles and descents, in our DFT code, 25 runs (180 atoms): 234 to 5,691 s each on 4 vCPUs (AMD EPYC, AMD EPYC 9755, Intel Xeon).", "r²SCAN saddle search and single point, in our DFT code (180 atoms): 369 s on 8 vCPUs (AMD EPYC).", "single points in HSE06, DD-PBE0, HISS, with the search for lower states, in our DFT code, 2 runs (180 atoms): 40 to 51 s each on one H100.", "HSE06 saddle search and single point, in our DFT code (180 atoms): 32 s on one H100.", "r²SCAN relaxation and single point, in our DFT code (180 atoms): 295 s on 8 vCPUs (AMD EPYC).", "HSE06 relaxation and single point, in our DFT code (180 atoms): 25 s on one H100.", "the whole cell's rough r²SCAN force constants, by finite differences, in our DFT code, 4 runs (180 atoms): 237 to 258 s each on one H100.", "single points in r²SCAN, HSE06, DD-PBE0, HISS, with the search for lower states, in our DFT code, 3 runs (180 atoms): 44 to 67 s each on one H100."]}